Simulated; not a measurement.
{"material": "Pa-3 PdAs₂(111) on R-3c Al₂O₃(0001)", "family": "metals on semiconductors and insulators", "design": {"substrate": "Al2O3", "film": "PdAs2", "fit": 1}, "method": "One abrupt interface between two stoichiometric slabs in vacuum, at 0 K, with the film strained to the substrate. Indices are on the axes of each space group's standard setting. Each crystal was relaxed beforehand in r²SCAN+rVV10 in VASP. The learned potential PET-MAD ranked its faces and endings, and with D3 chose the arrangement, and but for magnetic metals and some other magnets set the film's thinning and inner displacements and each slab's far face, which DFT holds as they are. r²SCAN+rVV10 in our DFT code (PAW, 480 eV, dipole correction) relaxed up to 6 Å on each side of the interface, and the same atoms of each slab alone, for up to three pairs of endings. The values are those of the pair with the highest work of separation less the cost of its two cuts, which is the potential's less what the bare slabs gain in DFT. Band edges are those of the unstrained bulk crystals in HSE06, plus any spin–orbit shift from r²SCAN in VASP, lined up by the atoms' potentials in each slab's middle, and followed to the interface along any field there.", "check_against_measurements": {"summary": "The barriers were compared with published measurements on 249 pairs, whatever face was measured and with a pair's two barriers related by its measured gap, and were 0.45 eV off for electrons and 0.53 for holes (root mean square), with the largest misses on wide gaps. Their differences between two substrates under one metal beat predicting none, though for electrons only narrowly without the gaps of over 5 eV, but those between two metals on one substrate didn't: they were 0.44 eV off against 0.38, though 70% of those measured at 0.2 eV or more had the right sign. The works were compared with those of 62 pairs, mostly from liquid drops on ceramics or glass and then raised by 28% (the median by which the solid metals' calculated surface energies exceed their liquids' measured surface tensions), and were 0.76 J/m² too high on average, most of all on nitrides, SiC and diamond, and their differences were worse than predicting none (1.04 against 0.54 J/m²). The dipole is unchecked. Where two metals' barriers were calculated to differ by 0.65 eV or more, the measured difference was typically a third of that, so a ranking of metals is the calculation's, and may not hold in real contacts. The 25 electron barriers that were calculated at 0.6 eV or less, with 1.5 eV or more for holes, were 0.5 eV too low on average. About a fifth of the library was added after this comparison: most of its magnets, ordered alloys and semimetals, every crystal of over 24 atoms, and those with Pr, Nd or a noble gas. Eleven electron barriers with those metals, seven of them Cr's, were then 0.77 eV off, or 0.43 without Cr on BN, which was 2.2 eV too low. Three more were stopped unfinished.", "properties": {"electron barrier": {"bar": "missed, with an error in a change of substrate of 0.63 eV, against a bar of 0.40 and 1.31 for predicting no change", "least_change_taken_as_resolved": "0.65 eV"}, "hole barrier": {"bar": "missed, with an error in a change of substrate of 0.80 eV, against a bar of 0.40 and 1.71 for predicting no change", "least_change_taken_as_resolved": "0.8 eV"}}, "failed": {"a barrier's change between two metals on one substrate": "an error of 0.44 eV, against a bar of 0.40 and 0.38 for predicting no change", "work of separation": "an error in a change of 1.04 J/m², against a bar of 0.45 and 0.54 for predicting no change"}}, "known_limit": "Against measurements of liquid metals on crystals with a gap, this method's works of separation did worse than predicting no change. They are those of ideal, clean faces, and can be many times the measured ones, above all on diamond, SiC and nitrides. Our DFT code often warns that a k-mesh, which is shifted off Γ, lacks the crystal's symmetry. For 107 bulk crystals with that warning, the HSE06 gaps were within 0.1 eV of VASP's. Its effect on the slabs is untested.", "warnings": ["Nothing tests how far the two crystals would react in time, or whether this interface could be grown. Other faces, endings or oxygen contents can give very different values."], "substrate": {"formula": "Al2O3", "space_group": "R-3c", "lattice_lengths_A": [4.749, 4.749, 12.952], "face": "(0001)", "cells_in_the_ending": 1, "outer_planes_before_relaxing": "Al, O₃ at 0.8 Å, Al at 1.7 Å, Al at 2.2 Å", "on_the_relaxed_bare_face": "each element's outermost atom lies at a depth of 0.0 Å for Al and 0.2 Å for O", "hse06_gap_eV": 8.2, "r2scan_rvv10_gap_without_spin_orbit_coupling_eV": 7.18, "spin_orbit_coupling_included": false, "bare_ionisation_energy_eV": 7.6, "bare_electron_affinity_eV": -0.59}, "film": {"formula": "PdAs2", "space_group": "Pa-3", "lattice_lengths_A": [6.01, 6.01, 6.01], "face": "(111)", "cells_in_the_ending": 1, "outer_planes_before_relaxing": "As, Pd₄ at 0.5 Å, As at 1.0 Å, As₃ at 1.9 Å", "on_the_relaxed_bare_face": "each element's outermost atom lies at a depth of 0.0 Å for As and 0.7 Å for Pd", "note": "The lattice lengths are the unstrained crystal's, and the bare levels the strained film's.", "bare_work_function_eV": 4.48}, "fit": "1 cell of PdAs₂(111) on 3 of Al₂O₃(0001), with [01-1] along [10-10], in 58.6 Å² and 168 atoms; the film is strained by −3.2% and −3.2% in the plane and +3.2% along its normal", "values": {"electron_barrier_eV": 4.78, "hole_barrier_eV": 3.42, "work_of_separation_J_per_m2": 0.89, "shortest_distance_across_A": 2.02, "interface_dipole_eV": 0.3}, "standard_errors": {}, "definitions": {"electron_barrier_eV": "The substrate's conduction edge less the Fermi level.", "hole_barrier_eV": "The Fermi level less the substrate's valence edge.", "work_of_separation_J_per_m2": "The energy to part the interface into two relaxed slabs, with the film still strained.", "shortest_distance_across_A": "The shortest distance between an atom of the substrate and one of the film.", "interface_dipole_eV": "How far joining raises the film's levels against the substrate's, from where a common vacuum level puts them."}, "search": ["the learned potential PET-MAD, with D3's dispersion, relaxed 96 placings of 3 pairs of endings, and has a work of separation of 1.04 J/m² for this one", "Al₂O₃ ends, before relaxing and in one cell of its face, in Al, O₃ at 0.8 Å, Al at 1.7 Å, Al at 2.2 Å", "PdAs₂ ends, before relaxing and in one cell of its face, in As, Pd₄ at 0.5 Å, As at 1.0 Å, As₃ at 1.9 Å"], "other_endings": ["in the same DFT with PdAs₂ ending in As₃, As at 0.8 Å, Pd₄ at 1.3 Å, As at 1.9 Å, which ranks 0.19 J/m² behind: electron barrier 4.83 eV, hole barrier 3.36 eV, dipole +0.62 eV and work of separation 0.81 J/m², with a bare work function of 4.86 eV for PdAs₂ and As–O nearest across (its joined cell's furthest atom, of Al, moved 1.36 Å; less sure, for a rearranged joined cell)", "in the same DFT with PdAs₂ ending in As₃, As₃ at 0.8 Å, As at 1.6 Å, Pd₄ at 2.1 Å, which ranks 0.27 J/m² behind: electron barrier 7.02 eV, hole barrier 1.18 eV, dipole −1.35 eV and work of separation 0.61 J/m², with a bare work function of 5.08 eV for PdAs₂ and As–Al nearest across (its joined cell's furthest atom, of As, moved 0.85 Å)"], "bonding": "shortest distance across 2.02 Å (As–O, the film's atom first); contacts within 1.17 times their covalent radii and 0.7 Å of both atoms' shortest: As–O 1.7 per nm² at 2.02 Å, Pd–O 1.7 per nm² at 2.40 Å, Pd–Al 5.1 per nm² at 2.42–2.85 Å, As–Al 1.7 per nm² at 2.59 Å", "structure": {"cell_A": [[0.0, 8.226, 0.0], [-7.124, -4.113, 0.0], [0.0, 0.0, 44.8]], "symbols": "Al O O O Al Al O O O Al Al O O O Al Al O O O Al Al O O O Al Al O O O Al Al O O O Al Al O O O Al Al O O O Al Al O O O Al Al O O O Al Al O O O Al Al O O O Al Al O O O Al Al O O O Al Al O O O Al Al O O O Al Al O O O Al Al O O O Al Al O O O Al Al O O O Al Al O O O Al Al O O O Al Al O O O Al As As As As As As As Pd Pd Pd Pd As As As As As As As As Pd Pd Pd Pd As As As As As As As As Pd Pd Pd Pd As As As As As As As As Pd Pd Pd Pd As", "substrate_atoms": 120, "positions_from_the_learned_potential_A": [[-4.75, 2.74, 7.02], [-3.95, 1.27, 7.22], [-3.87, 4.17, 7.22], [-1.68, 2.78, 7.21], [-2.37, 1.37, 8.1], [-7.12, 4.11, 8.36], [-3.11, 0.09, 9.36], [-0.9, 1.37, 9.36], [-3.11, 2.65, 9.36], [-4.75, 2.74, 10.24], [-2.37, 1.37, 10.69], [-4.02, 4.0, 11.54], [-6.2, 2.74, 11.54], [-4.02, 1.48, 11.54], [-2.37, 4.11, 12.38], [-4.75, 2.74, 12.86], [-3.1, 2.85, 13.7], [-5.67, 4.11, 13.7], [-0.73, 1.26, 13.7], [-2.37, 1.37, 14.54], [-4.75, 0.0, 15.02], [-1.65, 2.63, 15.86], [-3.83, 1.37, 15.86], [-1.65, 0.11, 15.86], [-4.75, 2.74, 16.69], [-2.37, 1.37, 17.18], [-5.48, 1.48, 18.02], [-3.29, 2.74, 18.02], [-5.48, 4.0, 18.02], [-2.37, 4.11, 18.85], [-4.75, 2.74, 19.35], [-3.99, 1.28, 20.2], [-3.84, 4.12, 20.21], [-1.66, 2.84, 20.17], [-2.35, 1.35, 21.14], [-4.74, 0.0, 21.44], [-3.18, 0.08, 22.37], [-0.87, 1.36, 22.27], [-3.1, 2.7, 22.35], [-4.84, 2.75, 22.84], [-7.12, -1.37, 7.02], [-6.32, -2.84, 7.22], [-6.25, 0.06, 7.22], [-4.05, -1.33, 7.21], [-4.75, 5.48, 8.1], [-2.37, 4.11, 8.36], [-5.49, 4.2, 9.36], [-3.27, 5.48, 9.36], [-5.49, -1.46, 9.36], [-7.12, -1.37, 10.24], [-4.75, -2.74, 10.69], [-6.4, -0.11, 11.54], [-1.45, 2.74, 11.54], [-6.4, -2.63, 11.54], [-4.75, -0.0, 12.38], [-7.12, -1.37, 12.86], [-5.48, -1.26, 13.7], [-0.92, 4.11, 13.7], [-3.1, 5.37, 13.7], [-4.75, 5.48, 14.54], [-7.12, 4.11, 15.02], [-4.02, -1.48, 15.86], [-6.2, -2.74, 15.86], [-4.02, 4.22, 15.86], [-0.0, 2.74, 16.69], [-4.75, 5.48, 17.18], [-0.73, 1.48, 18.02], [-5.67, -1.37, 18.02], [-0.73, 4.0, 18.02], [-4.75, -0.0, 18.86], [-7.12, -1.37, 19.34], [-6.38, -2.85, 20.16], [-6.21, 0.02, 20.16], [-4.01, -1.27, 20.18], [-4.76, -2.73, 21.18], [-0.0, 0.02, 21.44], [-5.56, 4.22, 22.33], [-3.24, 5.42, 22.39], [-5.46, -1.4, 22.28], [-7.11, -1.34, 22.74], [-2.37, -1.37, 7.02], [-1.57, 5.38, 7.22], [-1.5, 0.06, 7.22], [-6.43, 2.78, 7.21], [-7.12, 1.37, 8.1], [-4.75, -0.0, 8.36], [-0.74, 4.2, 9.36], [-5.65, 1.37, 9.36], [-0.74, 6.76, 9.36], [-2.37, 6.85, 10.24], [-0.0, 5.48, 10.69], [-1.65, -0.11, 11.54], [-3.83, -1.37, 11.54], [-1.65, 5.6, 11.54], [-0.0, 8.23, 12.38], [-2.37, 6.85, 12.86], [-0.73, 6.97, 13.7], [-3.29, -0.0, 13.7], [-5.48, 1.26, 13.7], [-0.0, 5.48, 14.54], [-2.37, 4.11, 15.02], [-6.4, 2.63, 15.86], [-1.45, 5.48, 15.86], [-6.4, 0.11, 15.86], [-2.37, 6.85, 16.69], [-7.12, 1.37, 17.18], [-3.1, 5.6, 18.02], [-0.92, 6.85, 18.02], [-3.1, -0.11, 18.02], [-7.12, 4.11, 18.86], [-2.38, -1.37, 19.34], [-1.64, 5.4, 20.18], [-1.47, -0.0, 20.18], [-6.4, 2.83, 20.2], [-7.12, 1.37, 21.17], [-2.36, 4.15, 21.42], [-0.8, 4.22, 22.27], [-5.62, 1.32, 22.34], [-0.72, 6.84, 22.37], [-2.39, -1.37, 22.86], [-0.49, 0.93, 37.78], [-2.81, 5.39, 37.78], [-5.52, 1.16, 37.78], [-2.27, -0.58, 36.84], [-0.62, 4.61, 36.84], [-5.94, 3.45, 36.84], [-5.32, -1.62, 36.45], [-0.57, 6.6, 35.34], [-4.07, 4.61, 35.62], [-4.21, 0.46, 35.62], [-0.55, 2.41, 35.62], [-2.94, 2.49, 35.03], [-5.93, 1.37, 34.11], [-0.48, 0.47, 34.11], [-2.42, 5.64, 34.11], [-7.08, -0.6, 33.39], [-5.32, 4.57, 33.39], [-3.55, -0.61, 33.4], [-2.94, 2.49, 32.56], [-5.32, -1.62, 31.98], [-1.75, 0.43, 31.98], [-1.76, 4.55, 31.98], [-5.32, 2.49, 31.98], [-0.57, 6.6, 31.4], [-3.57, 5.53, 30.58], [-5.26, 0.43, 30.58], [-7.12, -2.6, 30.58], [-4.68, 3.57, 29.8], [-3.01, 0.42, 29.79], [-1.13, 3.47, 29.78], [-0.57, 6.6, 28.98], [-2.95, 2.48, 28.42], [-6.5, 0.45, 28.37], [-6.48, -3.7, 28.41], [-2.95, -1.64, 28.39], [-5.32, -1.62, 27.76], [-1.23, 1.31, 27.12], [-2.81, 4.54, 26.99], [-4.77, 1.58, 26.97], [-2.33, -0.6, 26.13], [-0.55, 4.67, 26.09], [-5.89, 3.56, 26.1], [-5.28, -1.57, 25.33], [-0.61, 6.69, 24.77], [-4.07, 4.61, 24.84], [-4.09, 0.53, 24.86], [-0.54, 2.46, 25.07], [-2.84, 2.56, 24.37]], "relaxed_positions_A": [[-4.75, 2.74, 7.02], [-3.95, 1.27, 7.22], [-3.87, 4.17, 7.22], [-1.68, 2.78, 7.21], [-2.37, 1.37, 8.1], [-7.12, 4.11, 8.36], [-3.11, 0.09, 9.36], [-0.9, 1.37, 9.36], [-3.11, 2.65, 9.36], [-4.75, 2.74, 10.24], [-2.37, 1.37, 10.69], [-4.02, 4.0, 11.54], [-6.2, 2.74, 11.54], [-4.02, 1.48, 11.54], [-2.37, 4.11, 12.38], [-4.75, 2.74, 12.86], [-3.1, 2.85, 13.7], [-5.67, 4.11, 13.7], [-0.73, 1.26, 13.7], [-2.37, 1.37, 14.54], [-4.75, 0.0, 15.02], [-1.65, 2.63, 15.86], [-3.83, 1.37, 15.86], [-1.65, 0.11, 15.86], [-4.75, 2.74, 16.69], [-2.37, 1.37, 17.18], [-5.48, 1.48, 18.02], [-3.29, 2.74, 18.02], [-5.48, 4.0, 18.02], [-2.37, 4.11, 18.84], [-4.75, 2.74, 19.34], [-3.99, 1.28, 20.21], [-3.85, 4.12, 20.22], [-1.67, 2.84, 20.17], [-2.35, 1.35, 21.13], [-4.75, 0.0, 21.44], [-3.19, 0.09, 22.4], [-0.88, 1.36, 22.26], [-3.11, 2.7, 22.36], [-4.84, 2.76, 22.8], [-7.12, -1.37, 7.02], [-6.32, -2.84, 7.22], [-6.25, 0.06, 7.22], [-4.05, -1.33, 7.21], [-4.75, 5.48, 8.1], [-2.37, 4.11, 8.36], [-5.49, 4.2, 9.36], [-3.27, 5.48, 9.36], [-5.49, -1.46, 9.36], [-7.12, -1.37, 10.24], [-4.75, -2.74, 10.69], [-6.4, -0.11, 11.54], [-1.45, 2.74, 11.54], [-6.4, -2.63, 11.54], [-4.75, 0.0, 12.38], [-7.12, -1.37, 12.86], [-5.48, -1.26, 13.7], [-0.92, 4.11, 13.7], [-3.1, 5.37, 13.7], [-4.75, 5.48, 14.54], [-7.12, 4.11, 15.02], [-4.02, -1.48, 15.86], [-6.2, -2.74, 15.86], [-4.02, 4.22, 15.86], [0.0, 2.74, 16.69], [-4.75, 5.48, 17.18], [-0.73, 1.48, 18.02], [-5.67, -1.37, 18.02], [-0.73, 4.0, 18.02], [-4.75, -0.0, 18.85], [-7.12, -1.37, 19.34], [-6.38, -2.85, 20.16], [-6.21, 0.02, 20.16], [-4.01, -1.27, 20.19], [-4.76, -2.73, 21.18], [-0.01, 0.02, 21.44], [-5.57, 4.23, 22.34], [-3.25, 5.41, 22.4], [-5.47, -1.41, 22.28], [-7.11, -1.34, 22.77], [-2.37, -1.37, 7.02], [-1.57, 5.38, 7.22], [-1.5, 0.06, 7.22], [-6.43, 2.78, 7.21], [-7.12, 1.37, 8.1], [-4.75, -0.0, 8.36], [-0.74, 4.2, 9.36], [-5.65, 1.37, 9.36], [-0.74, 6.76, 9.36], [-2.37, 6.85, 10.24], [-0.0, 5.48, 10.69], [-1.65, -0.11, 11.54], [-3.83, -1.37, 11.54], [-1.65, 5.6, 11.54], [0.0, 8.23, 12.38], [-2.37, 6.85, 12.86], [-0.73, 6.97, 13.7], [-3.29, 0.0, 13.7], [-5.48, 1.26, 13.7], [0.0, 5.48, 14.54], [-2.37, 4.11, 15.02], [-6.4, 2.63, 15.86], [-1.45, 5.48, 15.86], [-6.4, 0.11, 15.86], [-2.37, 6.85, 16.69], [-7.12, 1.37, 17.18], [-3.1, 5.6, 18.02], [-0.92, 6.85, 18.02], [-3.1, -0.11, 18.02], [-7.12, 4.11, 18.85], [-2.38, -1.37, 19.33], [-1.64, 5.4, 20.19], [-1.48, -0.01, 20.18], [-6.4, 2.83, 20.2], [-7.12, 1.36, 21.17], [-2.36, 4.15, 21.42], [-0.8, 4.21, 22.27], [-5.62, 1.31, 22.35], [-0.72, 6.83, 22.37], [-2.39, -1.38, 22.83], [-0.47, 0.93, 37.78], [-2.78, 5.39, 37.78], [-5.5, 1.16, 37.79], [-2.25, -0.58, 36.85], [-0.6, 4.61, 36.84], [-5.92, 3.45, 36.85], [-5.3, -1.62, 36.46], [-0.55, 6.6, 35.35], [-4.05, 4.61, 35.62], [-4.19, 0.46, 35.62], [-0.53, 2.41, 35.62], [-2.92, 2.49, 35.04], [-5.91, 1.37, 34.12], [-0.45, 0.47, 34.12], [-2.4, 5.64, 34.12], [-7.06, -0.6, 33.4], [-5.3, 4.57, 33.4], [-3.53, -0.61, 33.4], [-2.92, 2.49, 32.56], [-5.3, -1.62, 31.98], [-1.73, 0.44, 31.99], [-1.74, 4.55, 31.98], [-5.3, 2.49, 31.98], [-0.55, 6.6, 31.41], [-3.55, 5.53, 30.58], [-5.24, 0.43, 30.59], [-7.1, -2.6, 30.59], [-4.65, 3.57, 29.82], [-3.0, 0.42, 29.83], [-1.11, 3.46, 29.8], [-0.55, 6.6, 28.99], [-2.93, 2.46, 28.43], [-6.5, 0.44, 28.38], [-6.45, -3.71, 28.43], [-2.93, -1.62, 28.39], [-5.3, -1.61, 27.77], [-1.2, 1.33, 27.15], [-2.79, 4.53, 27.0], [-4.74, 1.55, 26.95], [-2.26, -0.59, 26.17], [-0.54, 4.66, 26.13], [-5.87, 3.54, 26.12], [-5.25, -1.56, 25.34], [-0.57, 6.68, 24.76], [-4.07, 4.6, 24.84], [-4.03, 0.5, 24.83], [-0.5, 2.47, 25.11], [-2.78, 2.56, 24.35]], "largest_force_eV_per_A": 0.062}, "run_times": ["structure search with the learned potential PET-MAD and D3 (168 atoms): 592 s on 16 vCPUs (AMD EPYC).", "r²SCAN+rVV10 potentials and edges of a bulk crystal in our DFT code (10 atoms): 8 s on 16 vCPUs (AMD EPYC).", "HSE06 band edges of a bulk crystal in our DFT code (10 atoms): 20 s on 16 vCPUs (Intel Xeon).", "r²SCAN+rVV10 relaxation of a slab in our DFT code, 7 runs (48 to 168 atoms): 45 to 842 s each on 16 vCPUs (AMD EPYC).", "r²SCAN+rVV10 single point of a slab in our DFT code, 7 runs (48 to 168 atoms): 101 to 759 s each on 16 vCPUs (AMD EPYC, Intel Xeon)."]}